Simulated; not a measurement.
{"series": "The cleavage of wurtzite BeO", "what_changes": "the plane", "about": "These values are gathered from the members' own records, and the series may have further members that aren't given here. A pair of members is compared in the methods that have both. The methods disagree on it if two put it in opposite orders, each by more than any stated margin, and it's otherwise too close to tell if one is within that margin. Signs are counted likewise. A percentage is null where the mean size is within the margin. Agreement between methods doesn't show that they're right.", "quantities": [{"quantity": "the lowest relaxed work of separation, in J/m²", "methods_and_checks": ["The work of separation is the energy to part the crystal at a cut, per unit area, and so is the sum of the two new faces' energies. The rigid one moves the two sides apart with no atom relaxed, and the traction is its slope with the opening. r²SCAN relaxed a member in VASP 6.6.1 (a patched build), and any other functional is a single point on its structures, strained to its own lattice but for HSE06 and r²SCAN+rVV10. On the cases calculated so far, the main method missed its check against published measurements, most of them taken from abstracts or at second hand: Griffith's toughness was off by 31% (0.18 MPa√m) at the median of 37 measured planes of brittle crystals, and too low in 25, and the order was right in 92% of the pairs whose measurements differ by over 30%. The plane of lowest toughness was one that is seen to cleave most readily in 36 of 47 crystals."], "members": [{"member": "(0 0 0 1)", "note": "The narrow slab's relaxation reaches its held middle, whose bonds changed by up to 3.4% and whose forces reach 1.4 eV/Å. So a thicker slab may give a lower work. The narrow slab relaxed without the dipole correction, though its faces' levels differ by 3.5 eV. With it its ions would move a little, and those levels with them. The cut's two faces differ, and charge or a field can pass between them through so thin a slab. The work may then depend on its thickness. The rigid cut has no gap, as is usual for a polar cut, whose work may be much lower with a stepped cut in a larger cell than was searched. HSE06 ended with another total moment than r²SCAN's, so its value may be another state's.", "r2SCAN": 4.38, "PBEsol": 4.29, "r2SCAN+rVV10": 4.82, "HSE06": 4.16}, {"member": "(1 0 -1 0)", "r2SCAN": 2.84, "PBEsol": 2.93, "r2SCAN+rVV10": 3.29, "HSE06": 2.64}], "agreement": {"margin": 0.03, "all methods": {"on_each_member's_sign": {"agree": 2, "disagree": 0}, "on_each_pair's_order": {"agree": 1, "disagree": 0}}, "PBEsol against r2SCAN": {"on_each_member's_sign": {"agree": 2, "disagree": 0}, "on_each_pair's_order": {"agree": 1, "disagree": 0}, "mean_difference": 0.0, "mean_absolute_difference_as_percent_of_the_mean_size": 2.5, "mean_absolute_difference_in_changes_between_members_as_percent_of_their_mean_size": 11.7}, "r2SCAN+rVV10 against r2SCAN": {"on_each_member's_sign": {"agree": 2, "disagree": 0}, "on_each_pair's_order": {"agree": 1, "disagree": 0}, "mean_difference": 0.445, "mean_absolute_difference_as_percent_of_the_mean_size": 12.3, "mean_absolute_difference_in_changes_between_members_as_percent_of_their_mean_size": 0.6}, "HSE06 against r2SCAN": {"on_each_member's_sign": {"agree": 2, "disagree": 0}, "on_each_pair's_order": {"agree": 1, "disagree": 0}, "mean_difference": -0.21, "mean_absolute_difference_as_percent_of_the_mean_size": 5.8, "mean_absolute_difference_in_changes_between_members_as_percent_of_their_mean_size": 1.3}}}, {"quantity": "the rigid work of separation, in J/m²", "methods_and_checks": ["The work of separation is the energy to part the crystal at a cut, per unit area, and so is the sum of the two new faces' energies. The rigid one moves the two sides apart with no atom relaxed, and the traction is its slope with the opening. r²SCAN relaxed a member in VASP 6.6.1 (a patched build), and any other functional is a single point on its structures, strained to its own lattice but for HSE06 and r²SCAN+rVV10. On the cases calculated so far, the main method missed its check against published measurements, most of them taken from abstracts or at second hand: Griffith's toughness was off by 31% (0.18 MPa√m) at the median of 37 measured planes of brittle crystals, and too low in 25, and the order was right in 92% of the pairs whose measurements differ by over 30%. The plane of lowest toughness was one that is seen to cleave most readily in 36 of 47 crystals."], "members": [{"member": "(0 0 0 1)", "note": "The narrow slab's relaxation reaches its held middle, whose bonds changed by up to 3.4% and whose forces reach 1.4 eV/Å. So a thicker slab may give a lower work. The narrow slab relaxed without the dipole correction, though its faces' levels differ by 3.5 eV. With it its ions would move a little, and those levels with them. The cut's two faces differ, and charge or a field can pass between them through so thin a slab. The work may then depend on its thickness. The rigid cut has no gap, as is usual for a polar cut, whose work may be much lower with a stepped cut in a larger cell than was searched. HSE06 ended with another total moment than r²SCAN's, so its value may be another state's.", "r2SCAN": 9.83, "PBEsol": 9.32, "r2SCAN+rVV10": 10.21}, {"member": "(1 0 -1 0)", "r2SCAN": 4.85, "PBEsol": 4.69, "r2SCAN+rVV10": 5.27}], "agreement": {"margin": 0.03, "all methods": {"on_each_member's_sign": {"agree": 2, "disagree": 0}, "on_each_pair's_order": {"agree": 1, "disagree": 0}}, "PBEsol against r2SCAN": {"on_each_member's_sign": {"agree": 2, "disagree": 0}, "on_each_pair's_order": {"agree": 1, "disagree": 0}, "mean_difference": -0.335, "mean_absolute_difference_as_percent_of_the_mean_size": 4.6, "mean_absolute_difference_in_changes_between_members_as_percent_of_their_mean_size": 7.0}, "r2SCAN+rVV10 against r2SCAN": {"on_each_member's_sign": {"agree": 2, "disagree": 0}, "on_each_pair's_order": {"agree": 1, "disagree": 0}, "mean_difference": 0.4, "mean_absolute_difference_as_percent_of_the_mean_size": 5.4, "mean_absolute_difference_in_changes_between_members_as_percent_of_their_mean_size": 0.8}}}, {"quantity": "the peak of the rigid traction, in GPa", "methods_and_checks": ["The work of separation is the energy to part the crystal at a cut, per unit area, and so is the sum of the two new faces' energies. The rigid one moves the two sides apart with no atom relaxed, and the traction is its slope with the opening. r²SCAN relaxed a member in VASP 6.6.1 (a patched build), and any other functional is a single point on its structures, strained to its own lattice but for HSE06 and r²SCAN+rVV10. On the cases calculated so far, the main method missed its check against published measurements, most of them taken from abstracts or at second hand: Griffith's toughness was off by 31% (0.18 MPa√m) at the median of 37 measured planes of brittle crystals, and too low in 25, and the order was right in 92% of the pairs whose measurements differ by over 30%. The plane of lowest toughness was one that is seen to cleave most readily in 36 of 47 crystals."], "members": [{"member": "(0 0 0 1)", "note": "The narrow slab's relaxation reaches its held middle, whose bonds changed by up to 3.4% and whose forces reach 1.4 eV/Å. So a thicker slab may give a lower work. The narrow slab relaxed without the dipole correction, though its faces' levels differ by 3.5 eV. With it its ions would move a little, and those levels with them. The cut's two faces differ, and charge or a field can pass between them through so thin a slab. The work may then depend on its thickness. The rigid cut has no gap, as is usual for a polar cut, whose work may be much lower with a stepped cut in a larger cell than was searched. HSE06 ended with another total moment than r²SCAN's, so its value may be another state's.", "r2SCAN": 57.9, "PBEsol": 55.6, "r2SCAN+rVV10": 58.9}, {"member": "(1 0 -1 0)", "r2SCAN": 40.9, "PBEsol": 40.2, "r2SCAN+rVV10": 42.1}], "agreement": {"margin": 0.3, "all methods": {"on_each_member's_sign": {"agree": 2, "disagree": 0}, "on_each_pair's_order": {"agree": 1, "disagree": 0}}, "PBEsol against r2SCAN": {"on_each_member's_sign": {"agree": 2, "disagree": 0}, "on_each_pair's_order": {"agree": 1, "disagree": 0}, "mean_difference": -1.5, "mean_absolute_difference_as_percent_of_the_mean_size": 3.0, "mean_absolute_difference_in_changes_between_members_as_percent_of_their_mean_size": 9.4}, "r2SCAN+rVV10 against r2SCAN": {"on_each_member's_sign": {"agree": 2, "disagree": 0}, "on_each_pair's_order": {"agree": 1, "disagree": 0}, "mean_difference": 1.1, "mean_absolute_difference_as_percent_of_the_mean_size": 2.2, "mean_absolute_difference_in_changes_between_members_as_percent_of_their_mean_size": 1.2}}}, {"quantity": "Griffith's toughness at its least, in MPa√m", "methods_and_checks": ["The work of separation is the energy to part the crystal at a cut, per unit area, and so is the sum of the two new faces' energies. The rigid one moves the two sides apart with no atom relaxed, and the traction is its slope with the opening. r²SCAN relaxed a member in VASP 6.6.1 (a patched build), and any other functional is a single point on its structures, strained to its own lattice but for HSE06 and r²SCAN+rVV10. On the cases calculated so far, the main method missed its check against published measurements, most of them taken from abstracts or at second hand: Griffith's toughness was off by 31% (0.18 MPa√m) at the median of 37 measured planes of brittle crystals, and too low in 25, and the order was right in 92% of the pairs whose measurements differ by over 30%. The plane of lowest toughness was one that is seen to cleave most readily in 36 of 47 crystals."], "members": [{"member": "(0 0 0 1)", "note": "The narrow slab's relaxation reaches its held middle, whose bonds changed by up to 3.4% and whose forces reach 1.4 eV/Å. So a thicker slab may give a lower work. The narrow slab relaxed without the dipole correction, though its faces' levels differ by 3.5 eV. With it its ions would move a little, and those levels with them. The cut's two faces differ, and charge or a field can pass between them through so thin a slab. The work may then depend on its thickness. The rigid cut has no gap, as is usual for a polar cut, whose work may be much lower with a stepped cut in a larger cell than was searched. HSE06 ended with another total moment than r²SCAN's, so its value may be another state's.", "r2SCAN": 1.37}, {"member": "(1 0 -1 0)", "r2SCAN": 1.08}]}]}